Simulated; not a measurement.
{"series": "Core-level shifts of the host's atoms around a guest on a site of C next to an interstitial H in diamond", "what_changes": "the guest and the charge, and with them at times the shape or the kind of site", "about": "These values are gathered from the members' own records, and the series may have further members that aren't given here. A pair of members is compared in the methods that have both. The methods disagree on it if two put it in opposite orders, each by more than any stated margin, and it's otherwise too close to tell if one is within that margin. Signs are counted likewise. A percentage is null where the mean size is within the margin. Agreement between methods doesn't show that they're right.", "quantities": [{"quantity": "the C 1s shift of the defect's own C, or else of the one whose bonds it changes most, or if our count of bonds finds none, of the one within 5.5 Å that has the largest initial-state shift, against its own site in the perfect crystal (or, if it's on none, the mean of the sites), in eV", "methods_and_checks": ["Each is a ΔSCF shift in VASP, with a whole core hole, on r²SCAN's structure in a cell of 216 sites, and is positive for a higher binding energy. A small v is a vacancy. This method missed its lab check: r²SCAN's shifts of hosts' atoms were a mean 56% off those measured for the same bonds at surfaces, at interfaces and in films, mostly too large at charged defects and too small at neutral ones, and its shifts of guests were 89% off. That of Si–H in silicon had the wrong sign, and no metal's line was checked. With one k-point, atoms that should be alike beside a deep defect in silicon can differ in their places and shifts, and the most shifted of them is the one given. This host has shown the same error."], "members": [{"member": "Al_C–H_i(0)", "note": "The C is on or near a site of its own, 1.1 Å from the nearest part of the defect, and has 1 H at 1.10 Å, 3 C at 1.52 to 1.54 Å and 1 Al at 2.01 Å. Another C's initial-state shift in r²SCAN is the other way, +0.65 eV against this one's -0.09.", "r²SCAN": -0.13, "HSE06": -0.14, "PBEsol": -0.15}, {"member": "As_C–H_i(0)", "note": "The C is on or near a site of its own, 1.8 Å from the nearest part of the defect, and has 3 C at 1.49 to 1.55 Å and 1 As at 1.79 Å.", "r²SCAN": -1.04, "HSE06": -1.09, "PBEsol": -0.99}, {"member": "B_C–H_i(0)", "note": "The C is on or near a site of its own, 1.5 Å from the nearest part of the defect, and has 1 B at 1.53 Å and 3 C at 1.53 Å.", "r²SCAN": -0.97, "HSE06": -1.0, "PBEsol": -0.95}, {"member": "Be_C–H_i(-1)", "note": "The C is on or near a site of its own, 1.1 Å from the nearest part of the defect, and has 1 H at 1.12 Å, 3 C at 1.52 to 1.53 Å and 1 Be at 1.87 Å.", "r²SCAN": -1.34, "HSE06": -1.37, "PBEsol": -1.33}, {"member": "Mg_C–H_i(-1)", "note": "The C is on or near a site of its own, 1.8 Å from the nearest part of the defect, and has 3 C at 1.46 to 1.53 Å and 1 Mg at 1.78 Å.", "r²SCAN": -3.87, "HSE06": -3.97, "PBEsol": -3.74}, {"member": "N_C–H_i(0)", "note": "The C is on or near a site of its own, 1.0 Å from the nearest part of the defect, and has 1 H at 1.04 Å and 3 C at 1.49 Å.", "r²SCAN": -2.25, "HSE06": -2.35, "PBEsol": -2.21}, {"member": "S_C–H_i(+1)", "note": "The C is on or near a site of its own, 1.7 Å from the nearest part of the defect, and has 3 C at 1.51 to 1.56 Å and 1 S at 1.71 Å.", "r²SCAN": 0.97, "HSE06": 0.98, "PBEsol": 0.96}, {"member": "S_C–H_i(-1)", "note": "The C is on or near a site of its own, 1.7 Å from the nearest part of the defect, and has 3 C at 1.45 to 1.54 Å and 1 S at 1.71 Å.", "r²SCAN": -2.32, "HSE06": -2.53, "PBEsol": -2.22}, {"member": "Si_C–H_i(-1)", "note": "The C is on or near a site of its own, 1.7 Å from the nearest part of the defect, and has 3 C at 1.49 to 1.54 Å and 1 Si at 1.74 Å.", "r²SCAN": -2.66, "HSE06": -2.74, "PBEsol": -2.56}, {"member": "Sn_C–H_i(+1)", "note": "The C is on or near a site of its own, 1.0 Å from the nearest part of the defect, and has 1 H at 1.03 Å, 3 C at 1.55 Å and 1 Sn at 1.95 Å. Another C's initial-state shift in r²SCAN is the other way, -0.37 eV against this one's +0.67.", "r²SCAN": 0.57, "HSE06": 0.57, "PBEsol": 0.6}], "agreement": {"margin": 0.1, "all methods": {"on_each_member's_sign": {"agree": 10, "disagree": 0}, "on_each_pair's_order": {"agree": 43, "disagree": 0, "too_close_to_tell": 2}}, "HSE06 against r²SCAN": {"on_each_member's_sign": {"agree": 10, "disagree": 0}, "on_each_pair's_order": {"agree": 43, "disagree": 0, "too_close_to_tell": 2}, "mean_difference": -0.06, "mean_absolute_difference_as_percent_of_the_mean_size": 3.8, "mean_absolute_difference_in_changes_between_members_as_percent_of_their_mean_size": 4.1}, "PBEsol against r²SCAN": {"on_each_member's_sign": {"agree": 10, "disagree": 0}, "on_each_pair's_order": {"agree": 43, "disagree": 0, "too_close_to_tell": 2}, "mean_difference": 0.045, "mean_absolute_difference_as_percent_of_the_mean_size": 3.2, "mean_absolute_difference_in_changes_between_members_as_percent_of_their_mean_size": 3.3}}}]}